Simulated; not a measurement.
{"formula": "Rb2ZrAs2S6", "space_group": "P-3", "property": "Bader charges", "method": {"name": "r²SCAN+rVV10, with Bader's analysis of the density", "program": "our DFT code", "known_error": "In our tests on over 100 crystals, our DFT code's and VASP's mean charges of an element differed by 0.01 e in the median, and by about 0.3 e at most, in perchlorates, where our DFT code's match a calculation with all the electrons."}, "notes": ["A Bader charge is not an oxidation state: in a salt it's usually smaller, and in an alloy it also counts how the atoms share the space.", "Our own script averages the atoms' charges, and gives any maximum of the density on a bond between two like atoms of a non-metal or metalloid to those atoms.", "The remaining notes are on the crystal's structure and ground state.", "The gap in r²SCAN+rVV10 is typically 20 to 30% too narrow, by our tests."], "structure": {"cell": {"a": 6.787, "c": 7.41}, "sites": [["Rb", "2d", "1/3", "2/3", 0.4084], ["Zr", "1a", 0, 0, 0], ["As", "2d", "1/3", "2/3", 0.9351], ["S", "6g", 0.1088, 0.3377, 0.7852]], "relaxed_in": "r²SCAN+rVV10", "starting_structure": "a guess, made by putting other elements into another crystal's structure, and relaxing or resizing it with learned potentials"}, "values": {"mean_charges_e": {"Rb": 0.83, "Zr": 2.23, "As": 0.84, "S": -0.93}, "mean_basin_volumes_Å3": {"Rb": 27.5, "Zr": 12.7, "As": 19.9, "S": 31.0}}, "ground_state": {"method": "r²SCAN+rVV10", "program": "our DFT code", "energy_above_hull_meV_per_atom": 0, "magnetic_order": "none"}, "run_times": {"this_property": ["Our DFT code, r²SCAN+rVV10 single point with Bader charges (11 atoms, 150 k-points): 19 s on 4 vCPUs (Intel Xeon)."]}}